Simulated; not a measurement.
{"material": "P6₃/mmc InSe(0001) on P6₃/mmc WS₂(0001)", "family": "junctions of semiconductors and insulators", "design": {"substrate": "WS2", "film": "InSe", "fit": 1}, "method": "One abrupt interface between two stoichiometric slabs in vacuum, at 0 K, with the film strained to the substrate. Indices are on the axes of each space group's standard setting. Each crystal was relaxed beforehand in r²SCAN+rVV10 in VASP. The learned potential PET-MAD ranked its faces and endings, and with D3 chose the arrangement, and but for magnetic metals and some other magnets set the film's thinning and inner displacements and each slab's far face, which DFT holds as they are. r²SCAN+rVV10 in our DFT code (PAW, 480 eV, dipole correction) relaxed up to 6 Å on each side of the interface, and the same atoms of each slab alone, for up to three pairs of endings. The values are those of the pair with the highest work of separation less the cost of its two cuts, which is the potential's less what the bare slabs gain in DFT. Band edges are those of the unstrained bulk crystals in HSE06, plus any spin–orbit shift from r²SCAN in VASP, lined up by the atoms' potentials in each slab's middle, and followed to the interface along any field there.", "check_against_measurements": {"summary": "The valence offsets were compared with published measurements on 103 pairs, whatever face was measured, and the conduction offsets on 40, many of them derived from measured gaps. They were 0.91 and 0.93 eV off (root mean square). Half of the valence offsets were within 0.38 eV, but 19 missed by over 1 eV, and the worst by 3.9 eV. Sorted afterwards, those with a face that is said to be made neutral by a partly filled plane, or with a warning of a field, did no better than predicting no change, and those with a gap of over 6 eV were about 1.2 eV off. The work and the dipole are unchecked. About a fifth of the library was added after this comparison: most of its magnets, ordered alloys and semimetals, every crystal of over 24 atoms, and those with Pr, Nd or a noble gas.", "properties": {"valence offset": {"bar": "missed, with a mean error in a change of 0.92 eV, against a bar of 0.35 and 1.76 for predicting no change", "least_change_taken_as_resolved": "0.95 eV"}, "conduction offset": {"bar": "missed, with a mean error in a change of 0.70 eV, against a bar of 0.35 and 1.42 for predicting no change", "least_change_taken_as_resolved": "0.95 eV"}}}, "warnings": ["Nothing tests how far the two crystals would react in time, or whether this interface could be grown. Other faces, endings or oxygen contents can give very different values."], "substrate": {"formula": "WS2", "space_group": "P6_3/mmc", "lattice_lengths_A": [3.167, 3.167, 12.419], "face": "(0001)", "cells_in_the_ending": 1, "outer_planes_before_relaxing": "S, W at 1.6 Å", "on_the_relaxed_bare_face": "each element's outermost atom lies at a depth of 0.0 Å for S and 1.6 Å for W", "hse06_gap_eV": 1.5, "r2scan_rvv10_gap_without_spin_orbit_coupling_eV": 1.11, "spin_orbit_coupling_included": true, "bare_ionisation_energy_eV": 5.46, "bare_electron_affinity_eV": 3.95}, "film": {"formula": "InSe", "space_group": "P6_3/mmc", "lattice_lengths_A": [4.026, 4.026, 16.911], "face": "(0001)", "cells_in_the_ending": 1, "outer_planes_before_relaxing": "Se, In at 1.3 Å", "on_the_relaxed_bare_face": "each element's outermost atom lies at a depth of 0.0 Å for Se and 1.2 Å for In", "note": "The lattice lengths are the unstrained crystal's, and the bare levels the strained film's.", "hse06_gap_eV": 1.12, "r2scan_rvv10_gap_without_spin_orbit_coupling_eV": 0.81, "spin_orbit_coupling_included": true, "bare_ionisation_energy_eV": 5.74, "bare_electron_affinity_eV": 4.62}, "fit": "4 cells of InSe(0001) on 7 of WS₂(0001), with [2-1-10] along [5-4-10], in 60.8 Å² and 132 atoms; the film is strained by +4.1% and +4.1% in the plane and −2.8% along its normal", "values": {"valence_offset_eV": -0.22, "conduction_offset_eV": -0.6, "work_of_separation_J_per_m2": 0.24, "shortest_distance_across_A": 3.45, "interface_dipole_eV": 0.07, "alignment": "staggered (type II), with the lower conduction edge in InSe and the higher valence edge in WS₂"}, "standard_errors": {}, "definitions": {"valence_offset_eV": "The film's valence edge less the substrate's.", "conduction_offset_eV": "The film's conduction edge less the substrate's.", "work_of_separation_J_per_m2": "The energy to part the interface into two relaxed slabs, with the film still strained.", "shortest_distance_across_A": "The shortest distance between an atom of the substrate and one of the film.", "interface_dipole_eV": "How far joining raises the film's levels against the substrate's, from where a common vacuum level puts them."}, "search": ["the learned potential PET-MAD, with D3's dispersion, relaxed 32 placings, and has a work of separation of 0.29 J/m² for this one", "WS₂ ends, before relaxing and in one cell of its face, in S, W at 1.6 Å", "InSe ends, before relaxing and in one cell of its face, in Se, In at 1.3 Å"], "other_endings": [], "bonding": "shortest distance across 3.45 Å (Se–S, the film's atom first); contacts within 1.17 times their covalent radii and 0.7 Å of both atoms' shortest: none", "structure": {"cell_A": [[-1.584, 8.229, 0.0], [-6.335, -5.486, 0.0], [0.0, 0.0, 60.48]], "symbols": "S W S S W S S W S S W S S W S S W S S W S S W S S W S S W S S W S S W S S W S S W S S W S S W S S W S S W S S W S S W S S W S S W S S W S S W S S W S S W S S W S S W S Se In In Se Se In In Se Se In In Se Se In In Se Se In In Se Se In In Se Se In In Se Se In In Se Se In In Se Se In In Se Se In In Se Se In In Se", "substrate_atoms": 84, "positions_from_the_learned_potential_A": [[-3.17, -1.83, 6.96], [-4.75, -0.92, 8.52], [-3.17, -1.83, 10.08], [-4.75, -0.91, 13.13], [-3.17, -1.83, 14.7], [-4.75, -0.91, 16.26], [-3.17, -1.83, 19.34], [-4.75, -0.91, 20.9], [-3.17, -1.83, 22.47], [-4.75, -0.92, 25.51], [-3.16, -1.83, 27.08], [-4.74, -0.92, 28.64], [-4.75, 0.91, 6.96], [-6.34, 1.83, 8.52], [-4.75, 0.91, 10.08], [-6.33, 1.83, 13.13], [-4.75, 0.91, 14.7], [-6.33, 1.83, 16.26], [-4.75, 0.91, 19.34], [-6.33, 1.83, 20.9], [-4.75, 0.91, 22.47], [-6.34, 1.83, 25.52], [-4.75, 0.91, 27.08], [-6.33, 1.83, 28.65], [-1.58, 0.91, 6.96], [-3.17, 1.83, 8.52], [-1.58, 0.91, 10.08], [-3.17, 1.83, 13.13], [-1.58, 0.91, 14.7], [-3.17, 1.83, 16.26], [-1.58, 0.91, 19.34], [-3.17, 1.83, 20.9], [-1.58, 0.91, 22.47], [-3.17, 1.83, 25.51], [-1.58, 0.92, 27.08], [-3.18, 1.82, 28.64], [-3.17, 3.66, 6.96], [-4.75, 4.57, 8.52], [-3.17, 3.66, 10.08], [-4.75, 4.57, 13.13], [-3.17, 3.66, 14.7], [-4.75, 4.57, 16.26], [-3.17, 3.66, 19.34], [-4.75, 4.57, 20.9], [-3.17, 3.66, 22.47], [-4.75, 4.57, 25.52], [-3.17, 3.66, 27.08], [-4.74, 4.58, 28.65], [-6.33, 3.66, 6.96], [-6.34, -3.66, 8.52], [-6.33, 3.66, 10.08], [-6.33, -3.66, 13.13], [-6.33, 3.66, 14.7], [-6.33, -3.66, 16.26], [-6.33, 3.66, 19.34], [-6.33, -3.66, 20.9], [-6.33, 3.66, 22.47], [-6.33, -3.66, 25.52], [-6.33, 3.66, 27.09], [-6.34, -3.65, 28.65], [-6.33, -1.83, 6.96], [-1.58, 4.57, 8.52], [-6.33, -1.83, 10.08], [-1.58, 4.57, 13.13], [-6.33, -1.83, 14.7], [-1.58, 4.57, 16.26], [-6.33, -1.83, 19.34], [-1.58, 4.57, 20.9], [-6.33, -1.83, 22.47], [-1.58, 4.57, 25.52], [-6.33, -1.83, 27.08], [-1.58, 4.57, 28.65], [-1.58, 6.4, 6.96], [-1.58, -0.92, 8.52], [-1.58, 6.4, 10.08], [-1.58, -0.91, 13.13], [-1.58, 6.4, 14.7], [-1.58, -0.91, 16.26], [-1.58, 6.4, 19.34], [-1.58, -0.91, 20.9], [-1.58, 6.4, 22.47], [-1.58, -0.91, 25.51], [-1.58, 6.4, 27.09], [-1.58, -0.9, 28.64], [-5.52, -0.48, 53.52], [-3.94, -2.31, 52.34], [-3.94, -2.31, 49.55], [-5.52, -0.48, 48.38], [-3.94, -2.31, 45.31], [-5.53, -0.48, 44.13], [-5.52, -0.48, 41.33], [-3.94, -2.31, 40.16], [-5.53, -0.48, 37.09], [-3.94, -2.31, 35.92], [-3.95, -2.31, 33.11], [-5.54, -0.47, 31.96], [-6.31, 3.63, 53.52], [-4.73, 1.8, 52.34], [-4.73, 1.8, 49.55], [-6.31, 3.63, 48.38], [-4.73, 1.8, 45.31], [-6.32, 3.63, 44.13], [-6.32, 3.63, 41.33], [-4.73, 1.8, 40.16], [-6.32, 3.63, 37.09], [-4.73, 1.81, 35.92], [-4.73, 1.82, 33.11], [-6.31, 3.63, 31.92], [-2.35, 2.26, 53.52], [-0.77, 0.43, 52.34], [-0.77, 0.43, 49.55], [-2.36, 2.26, 48.38], [-0.77, 0.43, 45.31], [-2.36, 2.26, 44.13], [-2.36, 2.26, 41.33], [-0.77, 0.43, 40.16], [-2.36, 2.26, 37.09], [-0.77, 0.43, 35.91], [-0.76, 0.42, 33.11], [-2.33, 2.27, 31.96], [-3.15, 6.38, 53.52], [-1.56, 4.55, 52.34], [-1.56, 4.54, 49.55], [-3.15, 6.37, 48.38], [-1.57, 4.54, 45.31], [-3.15, 6.37, 44.13], [-3.15, 6.37, 41.33], [-1.56, 4.55, 40.16], [-3.15, 6.37, 37.09], [-1.57, 4.54, 35.93], [-1.56, 4.55, 33.14], [-3.15, 6.35, 31.96]], "relaxed_positions_A": [[-3.17, -1.83, 6.96], [-4.75, -0.92, 8.52], [-3.17, -1.83, 10.08], [-4.75, -0.91, 13.13], [-3.17, -1.83, 14.7], [-4.75, -0.91, 16.26], [-3.17, -1.83, 19.34], [-4.75, -0.91, 20.9], [-3.17, -1.83, 22.47], [-4.75, -0.92, 25.51], [-3.16, -1.83, 27.08], [-4.74, -0.92, 28.64], [-4.75, 0.91, 6.96], [-6.34, 1.83, 8.52], [-4.75, 0.91, 10.08], [-6.33, 1.83, 13.13], [-4.75, 0.91, 14.7], [-6.33, 1.83, 16.26], [-4.75, 0.91, 19.34], [-6.33, 1.83, 20.9], [-4.75, 0.91, 22.47], [-6.34, 1.83, 25.52], [-4.75, 0.91, 27.08], [-6.33, 1.83, 28.65], [-1.58, 0.91, 6.96], [-3.17, 1.83, 8.52], [-1.58, 0.91, 10.08], [-3.17, 1.83, 13.13], [-1.58, 0.91, 14.7], [-3.17, 1.83, 16.26], [-1.58, 0.91, 19.34], [-3.17, 1.83, 20.9], [-1.58, 0.91, 22.47], [-3.17, 1.83, 25.51], [-1.58, 0.92, 27.08], [-3.18, 1.82, 28.64], [-3.17, 3.66, 6.96], [-4.75, 4.57, 8.52], [-3.17, 3.66, 10.08], [-4.75, 4.57, 13.13], [-3.17, 3.66, 14.7], [-4.75, 4.57, 16.26], [-3.17, 3.66, 19.34], [-4.75, 4.57, 20.9], [-3.17, 3.66, 22.47], [-4.75, 4.57, 25.52], [-3.17, 3.66, 27.08], [-4.74, 4.58, 28.65], [-6.33, 3.66, 6.96], [-6.34, -3.66, 8.52], [-6.33, 3.66, 10.08], [-6.33, -3.66, 13.13], [-6.33, 3.66, 14.7], [-6.33, -3.66, 16.26], [-6.33, 3.66, 19.34], [-6.33, -3.66, 20.9], [-6.33, 3.66, 22.47], [-6.33, -3.66, 25.52], [-6.33, 3.66, 27.09], [-6.34, -3.65, 28.65], [-6.33, -1.83, 6.96], [-1.58, 4.57, 8.52], [-6.33, -1.83, 10.08], [-1.58, 4.57, 13.13], [-6.33, -1.83, 14.7], [-1.58, 4.57, 16.26], [-6.33, -1.83, 19.34], [-1.58, 4.57, 20.9], [-6.33, -1.83, 22.47], [-1.58, 4.57, 25.52], [-6.33, -1.83, 27.08], [-1.58, 4.57, 28.65], [-1.58, 6.4, 6.96], [-1.58, -0.92, 8.52], [-1.58, 6.4, 10.08], [-1.58, -0.91, 13.13], [-1.58, 6.4, 14.7], [-1.58, -0.91, 16.26], [-1.58, 6.4, 19.34], [-1.58, -0.91, 20.9], [-1.58, 6.4, 22.47], [-1.58, -0.91, 25.51], [-1.58, 6.4, 27.09], [-1.58, -0.9, 28.64], [-5.52, -0.48, 53.52], [-3.94, -2.31, 52.34], [-3.94, -2.31, 49.55], [-5.52, -0.48, 48.38], [-3.94, -2.31, 45.31], [-5.53, -0.48, 44.13], [-5.52, -0.48, 41.33], [-3.94, -2.31, 40.16], [-5.53, -0.48, 37.09], [-3.94, -2.31, 35.92], [-3.95, -2.31, 33.11], [-5.54, -0.47, 31.96], [-6.31, 3.63, 53.52], [-4.73, 1.8, 52.34], [-4.73, 1.8, 49.55], [-6.31, 3.63, 48.38], [-4.73, 1.8, 45.31], [-6.32, 3.63, 44.13], [-6.32, 3.63, 41.33], [-4.73, 1.8, 40.16], [-6.32, 3.63, 37.09], [-4.73, 1.81, 35.92], [-4.73, 1.82, 33.11], [-6.31, 3.63, 31.92], [-2.35, 2.26, 53.52], [-0.77, 0.43, 52.34], [-0.77, 0.43, 49.55], [-2.36, 2.26, 48.38], [-0.77, 0.43, 45.31], [-2.36, 2.26, 44.13], [-2.36, 2.26, 41.33], [-0.77, 0.43, 40.16], [-2.36, 2.26, 37.09], [-0.77, 0.43, 35.91], [-0.76, 0.42, 33.11], [-2.33, 2.27, 31.96], [-3.15, 6.38, 53.52], [-1.56, 4.55, 52.34], [-1.56, 4.54, 49.55], [-3.15, 6.37, 48.38], [-1.57, 4.54, 45.31], [-3.15, 6.37, 44.13], [-3.15, 6.37, 41.33], [-1.56, 4.55, 40.16], [-3.15, 6.37, 37.09], [-1.57, 4.54, 35.93], [-1.56, 4.55, 33.14], [-3.15, 6.35, 31.96]], "largest_force_eV_per_A": 0.069}, "run_times": ["structure search with the learned potential PET-MAD and D3 (132 atoms): 199 s on 16 vCPUs (AMD EPYC).", "r²SCAN+rVV10 potentials and edges of a bulk crystal in our DFT code, 2 runs (6 to 8 atoms): 7 to 8 s each on 16 vCPUs (AMD EPYC, Intel Xeon).", "HSE06 band edges of a bulk crystal in our DFT code, 2 runs (6 to 8 atoms): 10 to 14 s each on 16 vCPUs (AMD EPYC, Intel Xeon).", "r²SCAN+rVV10 relaxation of a slab in our DFT code, 3 runs (48 to 132 atoms): 51 to 97 s each on 16 vCPUs (AMD EPYC, Intel Xeon).", "r²SCAN+rVV10 single point of a slab in our DFT code, 3 runs (48 to 132 atoms): 38 to 259 s each on 16 vCPUs (AMD EPYC, Intel Xeon)."]}